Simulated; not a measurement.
{"reaction": "SiHCl(CH3)2 + H2 → SiH2ClCH3 + CH4", "what": "Hydrogenolysis in the gas: one H of H2 takes the place of CH3 on Si, and that leaves with the other.", "about": "One reaction of two uncharged molecules in the gas. The first is a precursor for atomic layer or chemical vapour deposition, a fragment of one or the product of its earlier exchanges, and the other a co-reactant, etchant, by-product or radical that it may meet. Such reactions run where doses overlap, and are only analogues of those on a surface. The reaction was listed by rule, so the same pair may react faster in another way, and its molecules may never have been made. Each is taken as a monomer, though some, such as BH3 and many of Al's, dimerise. Formulas show which atoms are joined, and no multiple bonds.", "method": {"program": "PySCF 2.15.1, in Gaussian basis sets with density fitting. Elements beyond Kr have scalar-relativistic core potentials, and lighter ones no relativity.", "search": "The learned potential OrbMol-v2 searched each molecule's shapes, conformers and spins. It sought the path from random guesses with the bonds half made, and by drawing the free molecules together, and followed each saddle down on both sides. Isomers of one complex are taken to interconvert freely.", "structures": "The lowest few forms of each molecule and the lowest path's saddles were relaxed in ωB97X-D3(BJ), in def2-TZVP with def2-SVP on C and H. So were that path's intermediates, and the reactants' complex and the deepest one where the potential binds them by over 34 kJ/mol, in one whole spin. That functional also gave the harmonic vibrations (by finite differences), the dipoles, the Mayer bond orders and the Hirshfeld charges, whose free atoms are spherical, spin-restricted Hartree–Fock ones.", "energies": "Single points on those structures in def2-TZVPD, with no counterpoise correction. ωB97M-V is the main method, and each molecule has the spin that is lowest in it. Open shells are unrestricted, and so is a singlet saddle, pair's complex or molecule with a partly filled d shell, where ωB97X-D3(BJ) finds that lower. Those states were tested for stability only in that functional, from which the others start. The d⁰ molecules of Cr, Ru and Os were tested too, unless a doubt says otherwise, but are taken as open shells only where all four functionals prefer that by 8 kJ/mol or more, since exact exchange favours it. Other singlet molecules are restricted and untested. r²SCAN has no exact exchange, and usually puts barriers too low. Spin–orbit coupling is left out, but for the levels of free O, OH and halogen atoms, which are from separate first-order PBE0 runs in our DFT code.", "CCSD(T)": "On restricted Hartree–Fock orbitals with a frozen core, in def2-TZVPP, plus MP2's change on going to def2-QZVPP. It isn't extrapolated to a complete basis. Transition metals' outer s and p shells, and the d shells of Ga to Br and In to I, are correlated in these valence bases with no counterpoise correction, which overbinds their saddles and complexes (by up to 26 kJ/mol, or 39%, in a few tests in MP2).", "thermal_terms": "Ideal gases at 1 bar, of rigid rotors with unscaled harmonic vibrations, each in one conformer. The entropy of modes under about 100 cm⁻¹ is damped by Grimme's formula. All the methods share these terms.", "rates": "Transition-state theory from the free reactants over each saddle, with Eckart's tunnelling. That is in series with their meeting, as hard spheres 5 Å across, and with the products' parting, by detailed balance with such a meeting (or for a single product, with its falling apart at kT/h). They're forward rates, in the limit of high pressure, with any complex in a steady state. An error of 10 kJ/mol changes one eightfold at 300 °C. The shared entropies' error can be tenfold too, and isn't in the spread."}, "known_errors": ["Against measurements on small molecules, ωB97M-V missed three of our five marks. Its reaction enthalpies are off by 7 kJ/mol on average (8%) in 27 cases with no transition metal, which passed, and by 20 (24%) in 14 with one, which missed. Its 16 rates of abstraction are off threefold on average, which passed. Its 12 other rates are off twentyfold, and their changes between like cases by 106%, which missed. The worst are its only two of transition metals: Ti(NMe2)4 with NH3 is ten million times too slow, for no known reason, and Fe(CO)4 with H2, which changes spin, 20,000 times too fast. Its 20 activation energies are off by 7 kJ/mol (42%), which missed. In that order CCSD(T), which lacks that Ti case, is off by 6%, 16%, elevenfold, eightfold and 21%. Four more cases have no calculated rate. Nearly all the rates are of silanes and germanes, and none is of Mo, W, Ru, Rh or Ir, nor of an exchange between centres, a silylation, an addition to an oxo or a transfer of O.", "In 47 random cases with a rate, most of them small, a separate search from other random starts gave one over ten times higher in 1 (2%), by 300,000 times, and over ten times lower in 2.", "DFT refines only the potential's lowest saddle for a stage, unless that fails. "], "molecules": {"SiHCl(CH3)2": {"spin": "singlet", "reacting_bonds": ["Si–C 1.86 Å, order 1.13"], "charges_e": ["Si +0.37"], "dipole_D": 2.2, "symmetry_number": 1}, "H2": {"spin": "singlet", "reacting_bonds": ["H–H 0.76 Å, order 1.00"], "dipole_D": 0.0, "symmetry_number": 2}, "SiH2ClCH3": {"spin": "singlet", "reacting_bonds": ["Si–H 1.48 Å, order 0.95"], "charges_e": ["Si +0.35"], "dipole_D": 1.95, "symmetry_number": 1}, "CH4": {"spin": "singlet", "reacting_bonds": ["H–C 1.10 Å, order 1.00"], "dipole_D": 0.0, "symmetry_number": 12}}, "reaction_enthalpy_at_298_K_kJ_mol": {"ωB97M-V": -4.4, "PW6B95-D3(BJ)": -7.7, "PBE0-D3(BJ)": -5.3, "r²SCAN-D4": -2.8, "CCSD(T)": -6.1, "range": "4.9 kJ/mol, of values near zero", "signs": "agree"}, "of_which_zero_point_kJ_mol": 15.5, "reaction_entropy_at_298_K_J_mol_K": 19.1, "ωB97M-V_reaction_free_energy_at_1_bar_kJ_mol": {"100 °C": -11.4, "200 °C": -12.7, "300 °C": -13.6, "400 °C": -14.1}, "paths": [{"whole_spin": "singlet", "tries": 192, "path": "The lowest found. A lower one may exist.", "stages": [{"saddle_between": "the reactants' complex and the products' complex, by descents in DFT", "imaginary_mode_cm-1": "1276i", "enthalpy_over_the_free_reactants_at_298_K_kJ_mol": {"ωB97M-V": 280.3, "PW6B95-D3(BJ)": 273.7, "PBE0-D3(BJ)": 260.5, "r²SCAN-D4": 262.7, "CCSD(T)": 289.1, "range": "28.6 kJ/mol, 10% of their mean size", "signs": "agree"}, "of_which_zero_point_kJ_mol": 13.8, "entropy_at_298_K_J_mol_K": -118.1, "parting": ["Si–C 2.16 Å, order 0.59", "H–H 1.19 Å, order 0.29"], "forming": ["Si–H 1.68 Å, order 0.55", "H–C 1.31 Å, order 0.41"], "other_bonds_between_the_two": ["Si–H 1.63 Å, order 0.31"], "charge_on_the_first_reactants_atoms_e": 0.03, "structure_Å": "C 0.00 0.00 0.00; H -0.20 -0.88 -0.63; H 0.96 0.43 -0.33; H 0.09 -0.30 1.05; Si -1.33 1.28 -0.23; H -2.78 1.10 -0.46; C -0.65 3.27 -0.71; H -1.50 3.83 -0.31; H 0.20 3.29 -0.02; H -0.34 3.73 -1.66; Cl -1.53 1.94 1.83; H -1.13 1.15 -1.89; H -0.86 2.23 -1.48"}]}], "rates": {"°C": [100, 200, 300, 400], "log10_rate_constant_cm3_per_molecule_and_s": {"ωB97M-V": [-51.3, -43.1, -37.8, -34.0], "PW6B95-D3(BJ)": [-50.4, -42.4, -37.2, -33.5], "PBE0-D3(BJ)": [-48.5, -41.0, -36.0, -32.5], "r²SCAN-D4": [-48.8, -41.2, -36.2, -32.6], "CCSD(T)": [-52.5, -44.1, -38.6, -34.7], "range": [4.0, 3.1, 2.6, 2.2]}, "ωB97M-V_log10_chance_per_collision": [-42.5, -34.4, -29.1, -25.3], "ωB97M-V_limited_at_300_°C_by": "a saddle", "ωB97M-V_tunnelling_factor_at_the_highest_saddle": [3.7, 2.1, 1.6, 1.4]}, "run_times": ["search over shapes, conformers and spins, with the learned potential OrbMol-v2, 4 runs (2 to 11 atoms): 9 to 18 s each on 4 vCPUs (AMD EPYC, Intel Xeon).", "ωB97X-D3(BJ) relaxations and vibrations, and single points in four functionals, in PySCF, 4 runs (2 to 11 atoms): 8 to 248 s each on 4 vCPUs (AMD EPYC).", "search for a reaction's path, with the learned potential OrbMol-v2, 2 runs (13 atoms): 289 to 377 s each on 16 vCPUs (AMD EPYC).", "ωB97X-D3(BJ) saddle search and vibrations, and single points in four functionals, in PySCF (13 atoms): 958 s on 4 vCPUs (Intel Xeon).", "CCSD(T) in a triple-zeta basis, and MP2 in that and a quadruple-zeta one, in PySCF, 2 runs (11 to 13 atoms): 328 to 425 s each on 8 vCPUs (AMD EPYC).", "CCSD(T) in a triple-zeta basis, and MP2 in that and a quadruple-zeta one, in PySCF, 3 runs (2 to 8 atoms): 4 to 145 s each on 4 vCPUs (AMD EPYC)."]}